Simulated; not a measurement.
{"reaction": "Rh(EtCp)(cod) + AlH3 → RhH(cod) + AlH2(EtCp)", "what": "Exchange of ligands in the gas: EtCp on Rh changes places with H on the Al of AlH3.", "abbreviations": {"EtCp": "ethylcyclopentadienyl, C7H9", "cod": "1,5-cyclooctadiene, C8H12"}, "about": "One reaction of two uncharged molecules in the gas. The first is a precursor for atomic layer or chemical vapour deposition, a fragment of one or the product of its earlier exchanges, and the other a co-reactant, etchant, by-product or radical that it may meet. Such reactions run where doses overlap, and are only analogues of those on a surface. The reaction was listed by rule, so the same pair may react faster in another way, and its molecules may never have been made. Each is taken as a monomer, though some, such as BH3 and many of Al's, dimerise. Formulas show which atoms are joined, and no multiple bonds.", "method": {"program": "PySCF 2.15.1, in Gaussian basis sets with density fitting. Elements beyond Kr have scalar-relativistic core potentials, and lighter ones no relativity.", "search": "The learned potential OrbMol-v2 searched each molecule's shapes, conformers and spins. It sought the path from random guesses with the bonds half made, and by drawing the free molecules together, and followed each saddle down on both sides. Isomers of one complex are taken to interconvert freely.", "structures": "The lowest few forms of each molecule and the lowest path's saddles were relaxed in ωB97X-D3(BJ), in def2-TZVP with def2-SVP on C and H. So were that path's intermediates, and the reactants' complex and the deepest one where the potential binds them by over 34 kJ/mol, in one whole spin. That functional also gave the harmonic vibrations (by finite differences), the dipoles, the Mayer bond orders and the Hirshfeld charges, whose free atoms are spherical, spin-restricted Hartree–Fock ones.", "energies": "Single points on those structures in def2-TZVPD, with no counterpoise correction. ωB97M-V is the main method, and each molecule has the spin that is lowest in it. Open shells are unrestricted, and so is a singlet saddle, pair's complex or molecule with a partly filled d shell, where ωB97X-D3(BJ) finds that lower. Those states were tested for stability only in that functional, from which the others start. The d⁰ molecules of Cr, Ru and Os were tested too, unless a doubt says otherwise, but are taken as open shells only where all four functionals prefer that by 8 kJ/mol or more, since exact exchange favours it. Other singlet molecules are restricted and untested. r²SCAN has no exact exchange, and usually puts barriers too low. Spin–orbit coupling is left out, but for the levels of free O, OH and halogen atoms, which are from separate first-order PBE0 runs in our DFT code.", "thermal_terms": "Ideal gases at 1 bar, of rigid rotors with unscaled harmonic vibrations, each in one conformer. The entropy of modes under about 100 cm⁻¹ is damped by Grimme's formula. All the methods share these terms.", "rates": "Transition-state theory from the free reactants over each saddle, with Eckart's tunnelling. That is in series with their meeting, as hard spheres 5 Å across, and with the products' parting, by detailed balance with such a meeting (or for a single product, with its falling apart at kT/h). They're forward rates, in the limit of high pressure, with any complex in a steady state. An error of 10 kJ/mol changes one eightfold at 300 °C. The shared entropies' error can be tenfold too, and isn't in the spread."}, "known_errors": ["Against measurements on small molecules, ωB97M-V missed three of our five marks. Its reaction enthalpies are off by 7 kJ/mol on average (8%) in 27 cases with no transition metal, which passed, and by 20 (24%) in 14 with one, which missed. Its 16 rates of abstraction are off threefold on average, which passed. Its 12 other rates are off twentyfold, and their changes between like cases by 106%, which missed. The worst are its only two of transition metals: Ti(NMe2)4 with NH3 is ten million times too slow, for no known reason, and Fe(CO)4 with H2, which changes spin, 20,000 times too fast. Its 20 activation energies are off by 7 kJ/mol (42%), which missed. In that order CCSD(T), which lacks that Ti case, is off by 6%, 16%, elevenfold, eightfold and 21%. Four more cases have no calculated rate. Nearly all the rates are of silanes and germanes, and none is of Mo, W, Ru, Rh or Ir, nor of an exchange between centres, a silylation, an addition to an oxo or a transfer of O.", "In 47 random cases with a rate, most of them small, a separate search from other random starts gave one over ten times higher in 1 (2%), by 300,000 times, and over ten times lower in 2.", "DFT refines only the potential's lowest saddle for a stage, unless that fails. "], "molecules": {"Rh(EtCp)(cod)": {"spin": "singlet", "reacting_bonds": ["Rh–C 2.21 Å, order 0.45; summed over that group's 5 donor atoms, 1.80"], "charges_e": ["Rh +0.35"], "dipole_D": 0.41, "symmetry_number": 1}, "AlH3": {"spin": "singlet", "reacting_bonds": ["Al–H 1.59 Å, order 0.95"], "charges_e": ["Al +0.49"], "dipole_D": 0.0, "symmetry_number": 6}, "RhH(cod)": {"spin": "singlet", "reacting_bonds": ["Rh–H 1.59 Å, order 0.89"], "charges_e": ["Rh +0.26"], "dipole_D": 2.25, "symmetry_number": 1}, "AlH2(EtCp)": {"spin": "singlet", "reacting_bonds": ["Al–C 2.22 Å, order 0.47; summed over that group's 5 donor atoms, 1.87"], "charges_e": ["Al +0.39"], "dipole_D": 2.02, "symmetry_number": 1}}, "reaction_enthalpy_at_298_K_kJ_mol": {"ωB97M-V": 124.2, "PW6B95-D3(BJ)": 112.8, "PBE0-D3(BJ)": 116.3, "r²SCAN-D4": 116.6, "range": "11.4 kJ/mol, 10% of their mean size", "signs": "agree"}, "of_which_zero_point_kJ_mol": 4.3, "reaction_entropy_at_298_K_J_mol_K": 54.5, "ωB97M-V_reaction_free_energy_at_1_bar_kJ_mol": {"100 °C": 103.4, "200 °C": 97.3, "300 °C": 91.2, "400 °C": 84.9}, "paths": [{"whole_spin": "singlet", "tries": 116, "path": "The lowest found. A lower one may exist.", "stages": [{"saddle_between": "the reactants' complex and an intermediate with both the old and the new bonds, by descents on the potential, whose saddle is like this one", "imaginary_mode_cm-1": "221i", "enthalpy_over_the_free_reactants_at_298_K_kJ_mol": {"ωB97M-V": 12.6, "PW6B95-D3(BJ)": 1.4, "PBE0-D3(BJ)": 4.2, "r²SCAN-D4": 2.2, "range": "11.2 kJ/mol, of values near zero", "signs": "too near zero to tell"}, "of_which_zero_point_kJ_mol": 7.1, "entropy_at_298_K_J_mol_K": -163.5, "parting": ["Rh–C 2.20 Å, order 0.37; summed over that group's 5 donor atoms, 1.43", "Al–H 1.60 Å, order 0.77"], "forming": ["Rh–H 2.25 Å, order 0.18", "Al–C 2.30 Å, order 0.36; summed over that group's 5 donor atoms, 0.47"], "other_bonds_between_the_two": ["Rh–Al 2.96 Å, order 0.20"], "charge_on_the_first_reactants_atoms_e": 0.27, "structure_Å": "Rh 0.00 0.00 0.00; C -0.58 2.53 3.02; H -1.23 3.17 3.65; H 0.45 2.67 3.36; H -0.64 2.91 1.99; C -1.02 1.07 3.10; H -2.07 0.97 2.78; H -1.01 0.75 4.16; C -0.17 0.10 2.32; C -0.64 -1.12 1.77; H -1.69 -1.43 1.72; C 0.49 -1.84 1.28; H 0.47 -2.82 0.80; C 1.67 -1.19 1.77; H 2.70 -1.54 1.63; C 1.30 0.00 2.40; H 1.91 0.57 3.10; C 0.25 -0.42 -2.09; H 1.21 -0.95 -2.19; C -0.82 -1.17 -1.56; H -0.62 -2.22 -1.33; C -2.29 -0.84 -1.73; H -2.85 -1.46 -1.01; H -2.63 -1.15 -2.74; C -2.60 0.64 -1.47; H -3.63 0.75 -1.12; H -2.53 1.23 -2.40; C -1.65 1.23 -0.43; H -2.12 1.49 0.53; C -0.46 1.91 -0.77; H -0.08 2.64 -0.04; C 0.06 2.11 -2.18; H 1.09 2.48 -2.09; H -0.52 2.89 -2.69; C 0.07 0.80 -2.98; H -0.85 0.69 -3.57; H 0.89 0.83 -3.72; Al 2.53 1.25 0.91; H 2.12 2.74 1.29; H 3.97 0.74 1.38; H 2.07 0.71 -0.53"}, {"no_saddle_in_DFT": "On the potential the free products can fall together into an intermediate with both the old and the new bonds with no barrier. ωB97X-D3(BJ) single points at 23 places on that approach, from +7 to -199 kJ/mol over those molecules in their lowest spins, rise by 5 kJ/mol, so there may be a barrier of up to about that, but a search from their top found no saddle of this reaction."}], "lowest_complexes_found": [{"what": "the products' complex", "enthalpy_over_the_free_reactants_at_298_K_kJ_mol": {"ωB97M-V": -86.8, "PW6B95-D3(BJ)": -97.3, "PBE0-D3(BJ)": -100.6, "r²SCAN-D4": -102.0, "range": "15.2 kJ/mol, 16% of their mean size", "signs": "agree"}, "entropy_at_298_K_J_mol_K": -146.3, "parting": ["Rh–C 3.44 Å, order 0.00; summed over that group's 5 donor atoms, 0.03", "Al–H 1.83 Å, order 0.45"], "forming": ["Rh–H 1.66 Å, order 0.51", "Al–C 2.09 Å, order 0.61; summed over that group's 5 donor atoms, 1.36"], "other_bonds_between_the_two": ["Rh–Al 2.44 Å, order 0.52", "Rh–H 1.69 Å, order 0.45"], "charge_on_the_first_reactants_atoms_e": 0.06}, {"what": "an intermediate with both the old and the new bonds", "enthalpy_over_the_free_reactants_at_298_K_kJ_mol": {"ωB97M-V": -52.4, "PW6B95-D3(BJ)": -61.6, "PBE0-D3(BJ)": -66.1, "r²SCAN-D4": -70.2, "range": "17.8 kJ/mol, 28% of their mean size", "signs": "agree"}, "entropy_at_298_K_J_mol_K": -147.9, "parting": ["Rh–C 2.26 Å, order 0.41; summed over that group's 5 donor atoms, 0.68", "Al–H 1.75 Å, order 0.43"], "forming": ["Rh–H 1.63 Å, order 0.53", "Al–C 2.12 Å, order 0.54; summed over that group's 5 donor atoms, 0.86"], "other_bonds_between_the_two": ["Rh–Al 2.61 Å, order 0.41"], "charge_on_the_first_reactants_atoms_e": 0.2}, {"what": "the reactants' complex", "enthalpy_over_the_free_reactants_at_298_K_kJ_mol": {"ωB97M-V": -53.8, "PW6B95-D3(BJ)": -62.1, "PBE0-D3(BJ)": -54.8, "r²SCAN-D4": -51.8, "range": "10.3 kJ/mol, 19% of their mean size", "signs": "agree"}, "entropy_at_298_K_J_mol_K": -165.2, "parting": ["Rh–C 2.18 Å, order 0.48; summed over that group's 5 donor atoms, 1.98", "Al–H 1.61 Å, order 0.92"], "forming": ["Rh–H 3.43 Å, order 0.04", "Al–C 2.85 Å, order 0.09; summed over that group's 5 donor atoms, 0.12"], "other_bonds_between_the_two": ["Rh–Al 2.77 Å, order 0.32"], "charge_on_the_first_reactants_atoms_e": 0.36}]}], "rates": {"°C": [100, 200, 300, 400], "log10_rate_constant_cm3_per_molecule_and_s": {"ωB97M-V": [-24.1, -20.3, -17.8, -16.1], "PW6B95-D3(BJ)": [-22.5, -19.0, -16.8, -15.3], "PBE0-D3(BJ)": [-23.0, -19.4, -17.1, -15.5], "r²SCAN-D4": [-23.0, -19.5, -17.1, -15.5], "range": [1.6, 1.3, 1.0, 0.8]}, "ωB97M-V_log10_chance_per_collision": [-14.7, -11.0, -8.5, -6.9], "ωB97M-V_limited_at_300_°C_by": "the products' parting, so this is only a ceiling, and the need to line up can make the real rate far lower", "ωB97M-V_tunnelling_factor_at_the_highest_saddle": [1.0, 1.0, 1.0, 1.0]}, "doubts": ["Some of these results are doubtful; see the notes after them."], "notes_on_the_results": {"doubts": ["A stage of the singlet path has no saddle in DFT, and its rate takes that stage to be no bottleneck."]}, "run_times": ["search over shapes, conformers and spins, with the learned potential OrbMol-v2 (37 atoms): 287 s on 16 vCPUs (AMD EPYC).", "ωB97X-D3(BJ) relaxations and vibrations, and single points in four functionals, in PySCF (37 atoms): 8,662 s on 16 vCPUs (Intel Xeon).", "search over shapes, conformers and spins, with the learned potential OrbMol-v2, 3 runs (4 to 22 atoms): 13 to 109 s each on 4 vCPUs (AMD EPYC, Intel Xeon).", "ωB97X-D3(BJ) relaxations and vibrations, and single points in four functionals, in PySCF (4 atoms): 15 s on 4 vCPUs (AMD EPYC).", "ωB97X-D3(BJ) relaxations and vibrations, and single points in four functionals, in PySCF, 2 runs (19 to 22 atoms): 908 to 1,527 s each on 8 vCPUs (AMD EPYC).", "search for a reaction's path, with the learned potential OrbMol-v2 (41 atoms): 3,881 s on 16 vCPUs (AMD EPYC).", "ωB97X-D3(BJ) saddle search and vibrations, and single points in four functionals, in PySCF (41 atoms): 13,374 s on 16 vCPUs (AMD EPYC).", "ωB97X-D3(BJ) single points along a path, and a saddle search from its top, in PySCF (41 atoms): 10,042 s on 16 vCPUs (AMD EPYC).", "ωB97X-D3(BJ) relaxation of a complex, its vibrations, and single points in four functionals, in PySCF, 3 runs (41 atoms): 9,494 to 12,672 s each on 16 vCPUs (AMD EPYC)."]}